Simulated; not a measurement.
{"series": "Paramagnetic pairs with an interstitial F in 4H-SiC, at the charge +1", "what_changes": "its partner (a small v is a vacancy)", "about": "These values are gathered from the members' own records, and the series may have further members that aren't given here. A pair of members is compared in the methods that have both. The methods disagree on it if two put it in opposite orders, each by more than any stated margin, and it's otherwise too close to tell if one is within that margin. Signs are counted likewise. A percentage is null where the mean size is within the margin. Agreement between methods doesn't show that they're right.", "quantities": [{"quantity": "the principal hyperfine coupling of ¹³C, for the shell and along the axis where it's largest in HSE06, in MHz", "methods_and_checks": ["These are calculated by DFT in VASP, in HSE06, a dielectric-dependent PBE0, r²SCAN and PBEsol, all at HSE06's static structure, with no spin–orbit coupling. Even in the hybrids, a small isotropic part can be off by tens of per cent or more for that reason, as each record's tests on radicals show. Each cell has one k-point. For the same spin density a coupling goes as 1/S. Against measured couplings, HSE06's median error in size was 7% for nuclei other than transition-metal guests' own, which passed our check, and 39% for those, which missed it: d³ and d⁵ ions were too small, and the d⁷ and d⁸ ions of Co, Ni and Cu too large."], "members": [{"member": "B_C, S = 1/2", "note": "on the quasi-cubic site of C", "HSE06": 47.8, "DD-PBE0": 44.8, "r²SCAN": 53.8, "PBEsol": 38.5}, {"member": "Cl_C, S = 1/2", "note": "on the hexagonal site of C. In PBEsol this coupling differs between the one k-point and a mesh by 18% of the larger.", "HSE06": 32.1, "DD-PBE0": 32.7, "r²SCAN": 31.6, "PBEsol": 33.3}, {"member": "F_C, S = 1/2", "note": "on the quasi-cubic site of C; its spin is spread widely. In PBEsol this coupling differs between the one k-point and a mesh by 13% of the larger.", "HSE06": 18.8, "DD-PBE0": 18.5, "r²SCAN": 19.5, "PBEsol": 18.1}, {"member": "Mg_Si, S = 1", "note": "on the quasi-cubic site of Si; another state is close", "HSE06": 78.6, "DD-PBE0": 70.6, "r²SCAN": 95.7, "PBEsol": 55.6}, {"member": "N_C, S = 1/2", "note": "on the quasi-cubic site of C; never the lowest charge", "HSE06": 41.4, "DD-PBE0": 40.1, "r²SCAN": 45.1, "PBEsol": 35.7}, {"member": "P_Si, S = 1/2", "note": "on the quasi-cubic site of Si; never the lowest charge", "HSE06": 218.0, "DD-PBE0": 206.0, "r²SCAN": 277.0, "PBEsol": 179.0}, {"member": "Sc_Si, S = 1/2", "note": "on the quasi-cubic site of Si", "HSE06": 177.0, "DD-PBE0": 160.0, "r²SCAN": 214.0, "PBEsol": 123.0}, {"member": "V_Si, S = 1/2", "note": "on the quasi-cubic site of Si", "HSE06": -21.5, "DD-PBE0": -16.9, "r²SCAN": -20.4, "PBEsol": -12.0}], "agreement": {"margin": 1.0, "all methods": {"on_each_member's_sign": {"agree": 8, "disagree": 0}, "on_each_pair's_order": {"agree": 28, "disagree": 0}}, "DD-PBE0 against HSE06": {"on_each_member's_sign": {"agree": 8, "disagree": 0}, "on_each_pair's_order": {"agree": 28, "disagree": 0}, "mean_difference": -4.55, "mean_absolute_difference_as_percent_of_the_mean_size": 7.4, "mean_absolute_difference_in_changes_between_members_as_percent_of_their_mean_size": 9.1}, "r²SCAN against HSE06": {"on_each_member's_sign": {"agree": 8, "disagree": 0}, "on_each_pair's_order": {"agree": 28, "disagree": 0}, "mean_difference": 15.5, "mean_absolute_difference_as_percent_of_the_mean_size": 19.7, "mean_absolute_difference_in_changes_between_members_as_percent_of_their_mean_size": 24.8}, "PBEsol against HSE06": {"on_each_member's_sign": {"agree": 8, "disagree": 0}, "on_each_pair's_order": {"agree": 28, "disagree": 0}, "mean_difference": -15.1, "mean_absolute_difference_as_percent_of_the_mean_size": 22.4, "mean_absolute_difference_in_changes_between_members_as_percent_of_their_mean_size": 27.4}}}, {"quantity": "the principal hyperfine coupling of ²⁹Si, for the shell and along the axis where it's largest in HSE06, in MHz", "methods_and_checks": ["These are calculated by DFT in VASP, in HSE06, a dielectric-dependent PBE0, r²SCAN and PBEsol, all at HSE06's static structure, with no spin–orbit coupling. Even in the hybrids, a small isotropic part can be off by tens of per cent or more for that reason, as each record's tests on radicals show. Each cell has one k-point. For the same spin density a coupling goes as 1/S. Against measured couplings, HSE06's median error in size was 7% for nuclei other than transition-metal guests' own, which passed our check, and 39% for those, which missed it: d³ and d⁵ ions were too small, and the d⁷ and d⁸ ions of Co, Ni and Cu too large."], "members": [{"member": "B_C, S = 1/2", "note": "on the quasi-cubic site of C. In PBEsol this coupling differs between the one k-point and a mesh by 13% of the larger.", "HSE06": -91.9, "DD-PBE0": -85.7, "r²SCAN": -95.4, "PBEsol": -78.3}, {"member": "Cl_C, S = 1/2", "note": "on the hexagonal site of C", "HSE06": -194.0, "DD-PBE0": -177.0, "r²SCAN": -213.0, "PBEsol": -145.0}, {"member": "F_C, S = 1/2", "note": "on the quasi-cubic site of C; its spin is spread widely", "HSE06": -132.0, "DD-PBE0": -130.0, "r²SCAN": -131.0, "PBEsol": -121.0}, {"member": "Mg_Si, S = 1", "note": "on the quasi-cubic site of Si; another state is close", "HSE06": 14.8, "DD-PBE0": 12.9, "r²SCAN": 13.6, "PBEsol": 9.24}, {"member": "N_C, S = 1/2", "note": "on the quasi-cubic site of C; never the lowest charge. In PBEsol this coupling differs between the one k-point and a mesh by 30% of the larger.", "HSE06": -21.5, "DD-PBE0": -21.2, "r²SCAN": -19.9, "PBEsol": -16.6}, {"member": "P_Si, S = 1/2", "note": "on the quasi-cubic site of Si; never the lowest charge", "HSE06": 34.0, "DD-PBE0": 30.4, "r²SCAN": 33.9, "PBEsol": 22.6}, {"member": "Sc_Si, S = 1/2", "note": "on the quasi-cubic site of Si", "HSE06": 27.5, "DD-PBE0": 23.9, "r²SCAN": 24.9, "PBEsol": 17.1}, {"member": "V_Si, S = 1/2", "note": "on the quasi-cubic site of Si. In PBEsol this coupling differs between the one k-point and a mesh by 12% of the larger.", "HSE06": -18.3, "DD-PBE0": -19.3, "r²SCAN": -16.3, "PBEsol": -23.6}], "agreement": {"margin": 1.0, "all methods": {"on_each_member's_sign": {"agree": 8, "disagree": 0}, "on_each_pair's_order": {"agree": 27, "disagree": 1}}, "DD-PBE0 against HSE06": {"on_each_member's_sign": {"agree": 8, "disagree": 0}, "on_each_pair's_order": {"agree": 28, "disagree": 0}, "mean_difference": 1.93, "mean_absolute_difference_as_percent_of_the_mean_size": 6.7, "mean_absolute_difference_in_changes_between_members_as_percent_of_their_mean_size": 7.6}, "r²SCAN against HSE06": {"on_each_member's_sign": {"agree": 8, "disagree": 0}, "on_each_pair's_order": {"agree": 28, "disagree": 0}, "mean_difference": -2.73, "mean_absolute_difference_as_percent_of_the_mean_size": 5.8, "mean_absolute_difference_in_changes_between_members_as_percent_of_their_mean_size": 6.8}, "PBEsol against HSE06": {"on_each_member's_sign": {"agree": 8, "disagree": 0}, "on_each_pair's_order": {"agree": 27, "disagree": 1}, "mean_difference": 5.73, "mean_absolute_difference_as_percent_of_the_mean_size": 20.8, "mean_absolute_difference_in_changes_between_members_as_percent_of_their_mean_size": 22.2}}}]}